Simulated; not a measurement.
{"solid": "SiP2", "about": "A crystal that was tested as a rival to conductors in their atomic layer deposition. It may be unstable, or no solid at these temperatures. It was relaxed from 2 structures of databases, of which the lowest goes on, with no shaking. No other forms were searched, so this needn't be the lowest or the usual one.", "method": "Plane-wave PAW DFT, with no Hubbard U or spin–orbit coupling. rev-vdW-DF2 made the structures, and the other functionals are single points on those. Each energy had a search for lower electronic states, and is extrapolated to no smearing. optB88-vdW is close kin to rev-vdW-DF2, so their agreement shows little, and RPBE has no dispersion, which leaves layered and molecular crystals strained or unbound. Every functional's thermal terms come from rev-vdW-DF2's harmonic phonons (by phonopy), at a fixed volume, with no electronic, magnetic or configurational entropy. Melting, sublimation and other changes of phase are ignored.", "lab_check": "This sort of solid hasn't been checked against measurements here.", "formation_in_eV_an_atom": {"from": "solid Si and black phosphorus", "static_energy": {"rev-vdW-DF2": -0.149, "r²SCAN+rVV10": -0.173, "optB88-vdW": -0.104, "RPBE": -0.115}, "agreement_on_that": "The methods agree on the sign, and range over 0.07 eV an atom, or 51% of their mean.", "enthalpy_at_298_K": {"rev-vdW-DF2": -0.149, "r²SCAN+rVV10": -0.174, "optB88-vdW": -0.104, "RPBE": -0.115}, "free_energy_at_200_°C": {"rev-vdW-DF2": -0.137, "r²SCAN+rVV10": -0.162, "optB88-vdW": -0.092, "RPBE": -0.104}, "free_energy_at_300_°C": {"rev-vdW-DF2": -0.135, "r²SCAN+rVV10": -0.159, "optB88-vdW": -0.09, "RPBE": -0.101}, "free_energy_at_400_°C": {"rev-vdW-DF2": -0.132, "r²SCAN+rVV10": -0.157, "optB88-vdW": -0.087, "RPBE": -0.099}}, "in_rev-vdW-DF2": {"space_group": "Pa-3 (205)", "volume_in_Å³_an_atom": 15.78, "shortest_distances_in_Å": {"P–P": 2.173, "P–Si": 2.413}, "structure": {"cell": {"a_Å": 5.742, "b_Å": 5.742, "c_Å": 5.742, "alpha": 90.0, "beta": 90.0, "gamma": 90.0}, "fractional_positions": "Si 0.0000 0.5000 0.5000; Si 0.5000 0.5000 0.0000; Si 0.5000 0.0000 0.5000; Si 0.0000 0.0000 0.0000; P 0.6093 0.6093 0.6093; P 0.8907 0.3907 0.1093; P 0.1093 0.8907 0.3907; P 0.3907 0.1093 0.8907; P 0.6093 0.8907 0.1093; P 0.8907 0.1093 0.6093; P 0.1093 0.6093 0.8907; P 0.3907 0.3907 0.3907"}, "other_forms": [{"space_group": "Pbam (55)", "higher_by_eV_an_atom": 0.018}], "phonons": {"atoms_in_the_supercell": 24, "highest_in_cm⁻¹_with_no_LO–TO_splitting": 466, "zero_point_energy_in_eV_an_atom": 0.056, "entropy_at_298_K_in_J/K_a_mole_of_formula_units": 59.4}}, "run_times": ["rev-vdW-DF2 relaxation of a crystal, 2 runs (12 to 24 atoms): 7 to 26 s each on 16 vCPUs (AMD EPYC).", "rev-vdW-DF2 single point, with a search for lower electronic states, 2 runs (12 to 24 atoms): 10 to 15 s each on 16 vCPUs (AMD EPYC).", "r²SCAN+rVV10 single point, with a search for lower electronic states (12 atoms): 11 s on 16 vCPUs (AMD EPYC).", "optB88-vdW single point, with a search for lower electronic states (12 atoms): 10 s on 16 vCPUs (AMD EPYC).", "RPBE single point, with a search for lower electronic states (12 atoms): 7 s on 16 vCPUs (AMD EPYC).", "rev-vdW-DF2 forces for phonopy's finite displacements, in the DFT code (24 atoms): 16 s on 16 vCPUs (AMD EPYC)."]}